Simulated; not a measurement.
{"formula": "Rb5PtAs2", "space_group": "P6_3/mmc", "property": "Bader charges", "method": {"name": "r²SCAN+rVV10, with Bader's analysis of the density", "program": "our DFT code", "known_error": "In our tests on over 100 crystals, our DFT code's and VASP's mean charges of an element differed by 0.01 e in the median, and by about 0.3 e at most, in perchlorates, where our DFT code's match a calculation with all the electrons."}, "notes": ["A Bader charge is not an oxidation state: in a salt it's usually smaller, and in an alloy it also counts how the atoms share the space.", "Our own script averages the atoms' charges, and gives any maximum of the density on a bond between two like atoms of a non-metal or metalloid to those atoms.", "Electrons between the atoms, as in an electride, count as an atom's unless the density has a maximum there.", "The values leave out spin–orbit coupling.", "The remaining notes are on the crystal's structure and ground state.", "The ground state's two gaps alone don't show whether spin–orbit coupling has inverted the bands.", "r²SCAN+rVV10 can give a metal moments that are too large, or that the real one lacks, and can choose the wrong order."], "caution": "The crystal's structure or ground state is in some doubt; see the notes after the results.", "structure": {"cell": {"a": 5.867, "c": 19.613}, "sites": [["Rb", "2c", "1/3", "2/3", 0.25], ["Rb", "4e", 0, 0, 0.1576], ["Rb", "4f", "1/3", "2/3", 0.0495], ["Pt", "2d", "1/3", "2/3", 0.75], ["As", "4f", "1/3", "2/3", 0.627]], "relaxed_in": "r²SCAN+rVV10", "starting_structure": "a guess, made by putting other elements into another crystal's structure, and relaxing or resizing it with learned potentials"}, "values": {"mean_charges_e": {"Rb": 0.7, "Pt": -0.94, "As": -1.28}, "mean_basin_volumes_Å3": {"Rb": 31.8, "Pt": 35.0, "As": 48.8}}, "ground_state": {"method": "r²SCAN+rVV10", "program": "our DFT code", "energy_above_hull_meV_per_atom": 0, "magnetic_order": "antiferromagnetic", "kind_of_order_is_decided_in_this_method": false}, "notes_on_the_results": {"notes": ["The remaining notes are on the crystal's structure and ground state.", "The magnetic order is undecided, since the lowest states are too close to rank with confidence."]}, "run_times": {"this_property": ["Our DFT code, r²SCAN+rVV10 single point with Bader charges (16 atoms, 243 k-points, spin-polarised): 49 s on 16 vCPUs (AMD EPYC)."]}}